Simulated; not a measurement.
{"series": "Adsorption of CHF3 on Si(111)", "what_changes": "how the surface is ended", "about": "These values are gathered from the members' own records, and the series may have further members that aren't given here. A pair of members is compared in the methods that have both. The methods disagree on it if two put it in opposite orders, each by more than any stated margin, and it's otherwise too close to tell if one is within that margin. Signs are counted likewise. A percentage is null where the mean size is within the margin. Agreement between methods doesn't show that they're right.", "quantities": [{"quantity": "adsorption energy, in eV", "methods_and_checks": ["Plane-wave PAW DFT, with one adsorbate in a periodic slab's cell. A learned potential proposed the poses, r²SCAN+rVV10 relaxed the best, and the other functionals took its lowest structure, which they relaxed again on metals and left as it was elsewhere, so another form may be lower in them. Each value is for the lowest structure found in which the adsorbate stays whole, counted from the clean slab and the free adsorbate, and is negative for binding. A member that reacted in every start, or in effect in its lowest structure, is missing. Reactions weren't searched for and no barrier was calculated, so a member with no remark on a lower product may be only metastable too. Members can also differ in their cell, as each one's coverage shows, and unlike surfaces in their slab's thickness and in how fully they're ended."], "members": [{"member": "Si(111), with one CH₃ on each top Si atom", "note": "0.9 per nm²; no bond to the surface; its class is unchecked against measurements", "r²SCAN+rVV10": -0.18, "rev-vdW-DF2": -0.13, "RPBE-D3": -0.12, "HSE06-D3": -0.13, "ωB97M-V": -0.17}, {"member": "Si(111), with one Cl on each top Si atom", "note": "0.9 per nm²; no bond to the surface; its class is unchecked against measurements", "r²SCAN+rVV10": -0.17, "rev-vdW-DF2": -0.13, "RPBE-D3": -0.13, "HSE06-D3": -0.14, "ωB97M-V": -0.17}, {"member": "Si(111), with one H on each top Si atom", "note": "0.9 per nm²; no bond to the surface; its class is unchecked against measurements", "r²SCAN+rVV10": -0.14, "rev-vdW-DF2": -0.12, "RPBE-D3": -0.12, "HSE06-D3": -0.14, "ωB97M-V": -0.15}], "agreement": {"margin": 0.05, "all methods": {"on_each_member's_sign": {"agree": 3, "disagree": 0}, "on_each_pair's_order": {"agree": 0, "disagree": 0, "too_close_to_tell": 3}}, "rev-vdW-DF2 against r²SCAN+rVV10": {"on_each_member's_sign": {"agree": 3, "disagree": 0}, "on_each_pair's_order": {"agree": 0, "disagree": 0, "too_close_to_tell": 3}, "mean_difference": 0.0367, "mean_absolute_difference_as_percent_of_the_mean_size": 22.4, "mean_absolute_difference_in_changes_between_members_as_percent_of_their_mean_size": null}, "RPBE-D3 against r²SCAN+rVV10": {"on_each_member's_sign": {"agree": 3, "disagree": 0}, "on_each_pair's_order": {"agree": 0, "disagree": 0, "too_close_to_tell": 3}, "mean_difference": 0.04, "mean_absolute_difference_as_percent_of_the_mean_size": 24.5, "mean_absolute_difference_in_changes_between_members_as_percent_of_their_mean_size": null}, "HSE06-D3 against r²SCAN+rVV10": {"on_each_member's_sign": {"agree": 3, "disagree": 0}, "on_each_pair's_order": {"agree": 0, "disagree": 0, "too_close_to_tell": 3}, "mean_difference": 0.0267, "mean_absolute_difference_as_percent_of_the_mean_size": 16.3, "mean_absolute_difference_in_changes_between_members_as_percent_of_their_mean_size": null}, "ωB97M-V against r²SCAN+rVV10": {"on_each_member's_sign": {"agree": 3, "disagree": 0}, "on_each_pair's_order": {"agree": 0, "disagree": 0, "too_close_to_tell": 3}, "mean_difference": 0.0, "mean_absolute_difference_as_percent_of_the_mean_size": 4.1, "mean_absolute_difference_in_changes_between_members_as_percent_of_their_mean_size": null}}}]}